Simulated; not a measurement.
{"property": "migration barrier, by several methods", "host": "GaSb", "host_structure": "zinc-blende", "defect": "interstitial Zn", "charge": 0, "unpaired_electrons": 0, "definition": "The highest point of the lowest path that was found on which the guest can travel without end in at least one direction, counted from the defect's lowest form (a form is a relaxed local minimum), at a fixed charge and spin. As for diffusion in equilibrium, the path needn't pass through that form, though a guest that starts there has to get out of it first. The guest may take a host atom's site while that atom stays beside it (within 3.3 Å for the lowest form, unless the path has a lower one, and about 4.7 Å on the way, or 0.3 Å more in the larger cell). It leaves out the energy to form the defect, and any trapping at others. That path is r²SCAN's, for travel in all three dimensions. A rough first look in r²SCAN tried the charges +2 and 0. This one was taken as the lowest of those over part of the gap. It needn't be the stable one at a given Fermi level.", "in_every_method": "The structures are r²SCAN's, in fixed supercells on the host's r²SCAN lattice, and the other methods' values are at those. A method shares the doubts of those that it builds on. There is no zero-point, thermal or spin–orbit term, and the two functionals have no added dispersion term. The values are for supercells with no spin polarisation, and a state with opposite moments on two parts of the defect can be lower.", "check_against_measurements": "The measured barriers were of guests and vacancies, mostly in silicon, all under 2.1 eV, and none of a halogen. RPA+ and CCSD(T) came no nearer than r²SCAN. The search can miss a lower form or path, which no later method would mend, and a measured barrier can include trapping or be along a harder direction.", "methods": [{"method": "r²SCAN", "program": "dft", "how": "Plane-wave PAW DFT, on the host's r²SCAN lattice, with the supercell fixed and all atoms free. Forms were relaxed from many starts and joined by climbing-image elastic bands, in r²SCAN at 420 eV, in 64 sites with 2×2×2 k-points. The search then went on from its low forms and hops in 128 sites with one mean-value k-point. In all it took 87 relaxations and 43 bands in r²SCAN. r²SCAN's barrier is from single points on the deciding structures, at 520 eV with 2×2×2 k-points. Those runs were made earlier, and aren't among the times below.", "known_error": "It missed 20 measured barriers in covalent semiconductors by 0.11 eV on average (at worst 0.75 too low).", "doubts": ["Some of these results are doubtful; see the notes after them."], "barrier_eV": 1.33, "notes_on_the_results": {"doubts": ["At the lowest form or the saddle a carrier is only weakly bound, and spreads over much of the supercell."]}}, {"method": "HSE06", "program": "dft", "how": "r²SCAN's value, plus the change from r²SCAN to HSE06 in self-consistent single points, in 64 sites at 520 eV with 2×2×2 k-points.", "known_error": "It missed 20 measured barriers in covalent semiconductors by 0.14 eV on average (at worst 0.76 too low).", "barrier_eV": 1.57}, {"method": "RPA+ on r²SCAN's orbitals", "program": "dft", "how": "r²SCAN's value, plus the change from r²SCAN to exact exchange with random-phase correlation and a local short-range correction, evaluated once on r²SCAN's orbitals. That is for the whole cell of 64 sites at 500 eV, without the cores' correlation, at the one k-point (½, ½, 0).", "known_error": "It missed 19 measured barriers in covalent semiconductors by 0.11 eV on average (at worst 0.78 too low). Another k-point moved its change by up to 0.24 eV in a test with a small gap, and by 0.03 or less in four others.", "doubts": ["Some of these results are doubtful; see the notes after them."], "barrier_eV": 1.44, "each_run_with_its_scf": ["42.5 minutes on 32 vCPUs, with 29 GiB", "43.5 minutes on 32 vCPUs, with 29 GiB"], "notes_on_the_results": {"doubts": ["r²SCAN's gap at that k-point is only 0.46 eV in one structure, and the RPA is unsure at small gaps.", "r²SCAN's own value at that k-point differs by 0.43 eV from that with the cell's usual sampling, so the defect's levels disperse or its state differs."]}}, {"method": "RPA+ on HSE06's orbitals", "program": "dft", "how": "HSE06's value, plus the change from HSE06 to exact exchange with random-phase correlation and a local short-range correction, evaluated once on HSE06's orbitals. That is for the whole cell of 64 sites at 500 eV, without the cores' correlation, at the one k-point (½, ½, 0).", "known_error": "It missed 20 measured barriers in covalent semiconductors by 0.11 eV on average (at worst 0.77 too low). Other k-points moved its change by up to 0.05 eV in five hops in Si and Ge.", "doubts": ["Some of these results are doubtful; see the notes after them."], "barrier_eV": 1.52, "each_run_with_its_scf": ["55.0 minutes on 32 vCPUs, with 38 GiB", "59.1 minutes on 32 vCPUs, with 38 GiB"], "notes_on_the_results": {"doubts": ["HSE06's own value at that k-point differs by 0.36 eV from that with the cell's usual sampling, so the defect's levels disperse or its state differs.", "The program warned of gap_may_close, as given below."]}}, {"method": "CCSD(T) embedded in RPA+", "program": "dft", "how": "The value in RPA+ on HSE06's orbitals, plus the change when coupled cluster with singles, doubles and perturbative triples replaces it for a region around the defect, in the same cell and at the same k-point. It keeps about 8 to 11 virtual natural orbitals for each occupied one, with an MP2 correction for more. The rest of the crystal stays in RPA+.", "known_error": "It missed 20 measured barriers in covalent semiconductors by 0.11 eV on average (at worst 0.73 too low). A larger region or more virtual orbitals moved it by up to 0.03 eV in five simple closed-shell hops.", "why_null": "It wasn't run, since a region of whole shells, with all the nearest neighbours of the atoms that change, would have over about 48 occupied orbitals, the limit that was set for these machines' memory.", "barrier_eV": null}], "warnings_in_those_runs": {"gap_may_close": "In an SCF for embedding: The band gap may be spurious or overestimated because this calculation uses exact exchange with too few k-points."}, "structures": {"about": "r²SCAN's places in the smaller cell, in Å, of the atoms near the change, at the minimum and then at the saddle, where like atoms are paired by nearness. The saddle needn't lie beside the minimum, so the arrows needn't show a single hop, and an atom's periodic image may be nearer to the guest than the place that is shown.", "unit_cell_ang": [[6.132, 0.0, 0.0], [0.0, 6.132, 0.0], [0.0, 0.0, 6.132]], "supercell_ang": [[0.0, 0.0, 12.265], [12.265, 0.0, 0.0], [0.0, 12.265, 0.0]], "atoms": ["Zn 0.00 0.00 0.00 → 0.65 -2.24 -0.82", "Ga -1.52 1.52 -1.52 → -0.13 0.17 -0.04", "Sb 1.48 -1.48 1.48 → 1.52 -1.38 1.57", "Sb -1.60 1.61 1.49 → -1.67 1.66 1.50", "Ga 2.99 -2.98 -0.06 → 3.06 -3.02 -0.04", "Ga -0.09 -2.99 -3.16 → -0.13 -3.02 -3.23", "Sb 1.49 1.61 -1.60 → 1.44 1.62 -1.61", "Sb -1.61 -1.49 -1.60 → -1.74 -1.38 -1.68", "Sb 1.45 -4.50 -1.61 → 1.51 -4.63 -1.68", "Ga -3.20 0.02 -3.19 → -3.24 0.18 -3.24", "Ga -0.02 3.20 -3.19 → -0.09 3.15 -3.15", "Ga -3.19 3.20 -0.01 → -3.16 3.17 -0.09", "Sb -4.72 1.62 -1.61 → -4.71 1.64 -1.61", "Sb -1.62 1.62 -4.71 → -1.62 1.65 -4.71", "Sb -1.62 4.72 -1.61 → -1.62 4.68 -1.62"]}, "run_times": ["r²SCAN single point, in the DFT code, 2 runs (65 atoms): 36 to 41 s each on 16 vCPUs (AMD EPYC).", "HSE06 single point, in the DFT code, 2 runs (65 atoms): 262 to 287 s each on 16 vCPUs (AMD EPYC).", "RPA+ single point on r²SCAN's orbitals, in the DFT code, 2 runs (65 atoms): 2,553 to 2,610 s each on 32 vCPUs (AMD EPYC).", "RPA+ single point on HSE06's orbitals, in the DFT code, 2 runs (65 atoms): 3,299 to 3,549 s each on 32 vCPUs (AMD EPYC)."]}